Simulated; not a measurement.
{"formula": "Y2Ti2SiO9", "space_group": "C2/m", "property": "Bader charges", "method": {"name": "r²SCAN, with Bader's analysis of the density", "program": "our DFT code", "known_error": "In our tests on over 100 crystals, our DFT code's and VASP's mean charges of an element differed by 0.01 e in the median, and by about 0.3 e at most, in perchlorates, where our DFT code's match a calculation with all the electrons."}, "notes": ["Sites are numbered by element in the order of the structure's list, and are given only where an element's atoms differ by 0.05 e or more.", "A Bader charge is not an oxidation state: in a salt it's usually smaller, and in an alloy it also counts how the atoms share the space.", "Our own script averages the atoms' charges, and gives any maximum of the density on a bond between two like atoms of a non-metal or metalloid to those atoms.", "The remaining notes are on the crystal's structure and ground state.", "In a wide-gap oxide of Ti, V, Nb, Ta, Mo or W, the gap in r²SCAN is typically 0 to 15% below the measured edge of absorption, by our tests."], "values": {"mean_charges_e": {"Y": 2.31, "Ti": 2.34, "Si": 3.32, "O": -1.4}, "charges_of_unlike_sites_e": {"O1": -1.33, "O2": -1.2, "O3": -1.59, "O4": -1.59, "O5": -1.22, "O6": -1.53, "O7": -1.32}, "mean_basin_volumes_Å3": {"Y": 12.8, "Ti": 6.7, "Si": 2.7, "O": 13.3}}, "structure": {"cell": {"a": 16.474, "b": 5.674, "c": 7.399, "beta": 111.08}, "sites": [["Y", "4i", 0.1045, 0, 0.6714], ["Y", "4i", 0.2139, 0, 0.3085], ["Ti", "4g", 0, 0.2412, 0], ["Ti", "4i", 0.4165, 0, 0.5454], ["Si", "4i", 0.3313, 0, 0.0046], ["O", "4h", 0, 0.2698, 0.5], ["O", "4i", 0.0112, 0, 0.1815], ["O", "4i", 0.2316, 0, 0.8721], ["O", "4i", 0.3454, 0, 0.2329], ["O", "4i", 0.4794, 0, 0.8119], ["O", "8j", 0.1256, 0.2591, 0.0485], ["O", "8j", 0.1636, 0.2525, 0.4842]], "relaxed_in": "r²SCAN", "starting_structure": "a guess, made by putting other elements into another crystal's structure, and relaxing or resizing it with learned potentials"}, "ground_state": {"method": "r²SCAN", "program": "our DFT code", "energy_above_hull_meV_per_atom": 45, "magnetic_order": "none"}, "run_times": {"this_property": ["Our DFT code, r²SCAN single point with Bader charges (28 atoms, 120 k-points): 15 s on 16 vCPUs (AMD EPYC)."]}}